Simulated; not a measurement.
{"formula": "ZnMnCr4Te8", "space_group": "F-43m", "property": "magnetic ground state among collinear orders", "method": {"name": "r²SCAN+rVV10", "program": "dft", "known_error": "On insulators without a U in our tests, it told rightly whether a magnet has a net moment or is an antiferromagnet in 124 of 135, missed measured ordered moments by 0.4 μB on average, and gave an order to 9 of 22 that really have none. Its competing phases and elements may have used one too. Put on one zero, their energies agreed within 0.13 meV per atom in nine of ten, but about one magnetic run in fifty ended in another state."}, "notes": ["The moments are spins alone, and a site's is that within a sphere whose radius is about 0.4 of its atom's shortest bond.", "A label such as Te1 counts that element's sites, in the structure's order.", "The values with spin–orbit coupling rest on a further run, with no atom moved and the spins started along c. All the others leave it out."], "caution": "Some of these results are doubtful; see the notes after them.", "structure": {"cell": {"a": 11.404}, "sites": [["Zn", "4a", 0, 0, 0], ["Mn", "4c", 0.25, 0.25, 0.25], ["Cr", "16e", 0.6251, 0.6251, 0.6251], ["Te", "16e", 0.3852, 0.3852, 0.3852], ["Te", "16e", 0.8658, 0.8658, 0.8658]], "relaxed_in": "r²SCAN+rVV10", "starting_structure": "a guess, made by putting other elements into another crystal's structure, and relaxing or resizing it with learned potentials"}, "values": {"magnetic_order": "ferromagnetic", "kind_of_order_is_decided_in_this_method": true, "net_moment_μB_per_formula_unit": 17.0, "magnetisation_T": 0.53, "site_moments_μB": {"Mn": 4.24, "Cr": 3.2, "Te1": -0.13, "Te2": -0.11}, "with_spin_orbit": {"sizes_of_spin_moments_μB": {"Mn": 4.24, "Cr": 3.21}, "net_spin_moment_μB_per_formula_unit": 17.03}, "without_it_on_the_same_k_points": {"sizes_of_spin_moments_μB": {"Mn": 4.24, "Cr": 3.2}, "net_spin_moment_μB_per_formula_unit": 17.0}, "list_of_orders": [{"order": "parallel spins", "energy_meV_per_magnetic_atom": 0}, {"order": "spins opposed in 1/4 of the Cr–Cr pairs at 4.03 Å and 1/4 of the Cr–Mn pairs at 4.73 Å", "energy_meV_per_magnetic_atom": 15.6}, {"order": "spins opposed in 1/3 of the Cr–Cr pairs at 4.03 Å and 1/3 of the Cr–Mn pairs at 4.73 Å", "energy_meV_per_magnetic_atom": 30}, {"order": "Cr opposed to Mn (spins opposed in none of the Cr–Cr pairs at 4.03 Å and all of the Cr–Mn pairs at 4.73 Å)", "energy_meV_per_magnetic_atom": 39}]}, "ground_state": {"method": "r²SCAN+rVV10", "program": "dft", "energy_above_hull_meV_per_atom": 0}, "notes_on_the_results": {"notes": ["By their coarse meshes of k-points, the list's energies can be several meV off.", "This is the lowest state found from ten collinear starts. The list's distances and energies, per Mn or Cr atom, are from rougher runs with fewer k-points, on the structure relaxed from parallel spins. With the two compared states relaxed and with the full k-points, the best other state lies 14.5 meV per Mn or Cr atom higher. The gap depends on the magnetic order: on the k-points of the final runs in r²SCAN+rVV10, an order with opposed spins at +14.5 meV per Mn or Cr atom has a gap about 0.4 eV wider than the given order's. The list leaves out further states, from +33 up.", "Calculated moments can open a gap as narrow as this crystal's in one that is really a metal, as r²SCAN's do in TaSe₂, though a real gap may also be wider."]}}